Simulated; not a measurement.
{"material": "amorphous Ge₂₆As₁₈Si₁₀S₄₆", "family": "chalcogenide glasses", "design": {"Ge": 26, "As": 18, "Sb": 0, "Si": 10, "Ga": 0, "chalcogens": {"S": 100}}, "nominal_atomic_percent": {"Ge": 26, "As": 18, "Si": 10, "S": 46.0}, "method": "One small cell of this glass, which a learned potential quenched from the melt. r²SCAN-D3 in the DFT code relaxed the atoms without spin, in a cell whose volume the potential had set, and HSE06 was run on the result. A gap lies between a cell's highest filled and lowest empty levels at Γ. The gap without tail states leaves about four orbitals per hundred atoms out of each band. The formation energy is from the elements' crystals, with no correction. The quench is many orders of magnitude faster than any real melt's, and the glass has no hydrogen or pores, so a deposited film may be denser or lighter. This composition may crystallise or unmix when it is really melted. In tests r²SCAN-D3 lowered the potential's resting cells by 20 to 75 meV/atom, so the potential's structures are approximate.", "check_against_measurements": "None of these values has been checked against measurements.", "atoms_in_the_cell": {"As": 14, "Ge": 21, "S": 37, "Si": 8}, "shows_crystalline_order": false, "formation_energy_ev_per_atom": -0.268, "r2scan_gap_ev": 0.553, "r2scan_gap_without_tail_states_ev": 1.818, "hse06_gap_ev": 0.893, "hse06_gap_without_tail_states_ev": 2.303, "relaxation": {"converged": true, "steps": 10, "energy_change_ev": -1.415, "largest_force_left_ev_per_angstrom": 0.063}, "structure_from_the_learned_potential": {"cubic_cell_side_angstrom": 12.823, "positions_angstrom": {"As": [[9.568, 1.692, 3.797], [5.551, 3.638, 1.693], [9.298, 9.051, 7.586], [3.208, 4.281, 2.17], [0.117, 5.294, 0.405], [8.716, 3.58, 0.395], [5.382, 1.617, 0.209], [3.199, 0.711, 0.944], [6.309, 0.15, 2.098], [9.421, 1.373, 12.516], [3.041, 1.938, 3.075], [5.521, 2.019, 3.568], [9.313, 4.949, 11.246], [2.405, 4.496, 12.642]], "Ge": [[0.648, 1.714, 8.849], [1.773, 2.158, 12.433], [5.795, 10.903, 4.163], [8.847, 7.143, 12.256], [10.307, 3.551, 2.295], [8.802, 0.42, 1.86], [9.419, 6.416, 5.242], [12.098, 1.518, 12.451], [1.029, 3.863, 7.433], [5.323, 6.009, 9.285], [11.881, 11.365, 1.22], [7.773, 9.06, 11.019], [0.07, 9.809, 9.386], [11.775, 4.917, 11.054], [10.504, 10.472, 9.191], [11.831, 6.41, 8.975], [7.106, 9.775, 8.74], [1.51, 9.56, 11.484], [6.557, 2.313, 8.431], [0.928, 9.653, 1.11], [11.482, 0.229, 4.223]], "S": [[12.805, 0.219, 2.428], [12.45, 3.413, 1.598], [9.707, 11.185, 1.926], [2.642, 1.669, 10.308], [3.053, 11.202, 11.139], [10.628, 7.959, 0.651], [11.357, 11.026, 5.222], [2.295, 4.991, 9.062], [9.694, 7.306, 8.983], [2.76, 10.51, 2.206], [10.693, 5.641, 3.247], [4.357, 2.495, 7.616], [4.787, 12.246, 5.812], [7.468, 1.626, 6.373], [0.442, 7.953, 8.178], [1.07, 7.748, 2.351], [4.649, 7.607, 2.835], [2.785, 8.627, 5.308], [1.0, 11.322, 7.905], [9.364, 10.673, 11.136], [7.838, 11.182, 5.294], [12.72, 1.098, 5.861], [3.082, 7.903, 11.353], [4.231, 5.289, 5.502], [9.07, 8.365, 3.922], [5.181, 4.116, 10.68], [5.99, 9.865, 12.188], [12.254, 12.103, 11.911], [6.971, 4.916, 7.887], [7.681, 6.635, 1.326], [6.942, 12.06, 8.651], [10.605, 12.57, 8.326], [11.906, 2.705, 10.373], [7.628, 4.999, 4.531], [6.154, 7.779, 6.061], [11.791, 4.886, 7.326], [4.847, 9.303, 8.764]], "Si": [[6.29, 5.632, 5.998], [12.119, 12.126, 6.878], [3.665, 3.387, 9.385], [6.763, 12.47, 6.562], [2.802, 8.646, 3.165], [4.355, 9.543, 10.836], [9.494, 7.19, 2.268], [4.424, 7.337, 4.941]]}}, "structure_relaxed_by_dft": {"cubic_cell_side_angstrom": 12.823, "positions_angstrom": {"As": [[9.62, 1.833, 3.88], [5.543, 3.627, 1.31], [9.234, 8.901, 7.635], [3.265, 4.184, 2.107], [0.1, 5.355, 0.406], [8.736, 3.633, 0.531], [5.442, 1.421, 0.086], [3.275, 0.601, 0.895], [6.411, 0.283, 2.115], [9.609, 1.528, 12.515], [3.157, 1.844, 3.011], [5.627, 2.259, 3.424], [9.165, 4.932, 11.294], [2.37, 4.512, 12.649]], "Ge": [[0.581, 1.937, 8.75], [1.835, 2.145, 12.446], [6.017, 10.838, 4.255], [8.722, 7.128, 12.334], [10.401, 3.662, 2.36], [8.926, 0.563, 1.852], [9.429, 6.438, 5.348], [12.158, 1.663, 12.332], [1.341, 3.946, 7.204], [4.902, 5.904, 9.596], [11.902, 11.553, 1.136], [7.818, 9.135, 11.112], [12.797, 9.743, 9.332], [11.636, 4.962, 11.096], [10.406, 10.46, 9.182], [11.737, 6.284, 8.934], [7.143, 9.673, 8.824], [1.5, 9.676, 11.406], [6.679, 2.52, 8.48], [0.834, 9.795, 1.046], [11.61, 0.368, 4.211]], "S": [[0.059, 0.351, 2.355], [12.519, 3.479, 1.646], [9.794, 11.275, 1.858], [2.414, 1.557, 10.3], [3.108, 11.182, 10.952], [10.547, 7.936, 0.598], [11.506, 11.124, 5.091], [2.543, 4.91, 9.096], [9.648, 7.208, 9.144], [2.642, 10.528, 2.193], [10.695, 5.711, 3.35], [4.439, 2.223, 7.806], [4.914, 12.121, 5.814], [7.537, 1.64, 6.485], [0.392, 7.805, 8.281], [0.684, 7.933, 2.295], [4.303, 7.505, 2.659], [2.556, 8.442, 5.228], [1.001, 11.15, 7.881], [9.506, 10.618, 11.254], [8.036, 11.281, 5.318], [12.782, 1.137, 5.981], [3.003, 7.947, 11.381], [4.193, 5.195, 5.409], [9.275, 8.452, 3.99], [5.123, 3.894, 10.852], [5.978, 9.791, 12.245], [12.309, 12.23, 11.838], [6.67, 5.127, 7.99], [7.651, 6.641, 1.456], [7.095, 11.919, 8.705], [10.576, 12.491, 8.25], [11.791, 2.772, 10.277], [7.643, 4.997, 4.65], [6.017, 7.84, 5.799], [11.878, 4.797, 7.34], [4.983, 9.052, 8.798]], "Si": [[6.198, 5.684, 6.003], [12.183, 12.105, 6.893], [3.666, 3.146, 9.515], [6.86, 12.471, 6.615], [2.537, 8.614, 3.1], [4.394, 9.49, 10.828], [9.484, 7.256, 2.328], [4.251, 7.236, 4.775]]}}, "run_times": ["a learned potential's quench at 0.5 K/ps in LAMMPS, 4 melts to a run, 4 runs (400 atoms): 5,071 to 6,707 s each on 4 vCPUs (AMD EPYC, Intel Xeon).", "a learned potential's quench of 6 small cells in LAMMPS (80 atoms): 286 s on 4 vCPUs (AMD EPYC).", "r²SCAN-D3 relaxation, 6 runs (78 to 80 atoms): 47 to 226 s each on 16 vCPUs (AMD EPYC, Intel Xeon).", "r²SCAN-D3 single point, 6 runs (78 to 80 atoms): 17 to 38 s each on 16 vCPUs (AMD EPYC, Intel Xeon).", "HSE06 single point, 6 runs (78 to 80 atoms): 23 to 70 s each on 16 vCPUs (AMD EPYC, Intel Xeon)."]}